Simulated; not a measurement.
{"what": "One Ar atom of 50 eV hits a rearranged form of amorphous Si₃N₄ with NH₂ and NH, at 75° from the normal, as an ion from a plasma would", "aimed_at": "point 2 of an evenly scattered sequence, travelling at 36° from the x axis", "series": "Other records change one of the energy, the projectile, the angle, the aim and the surface.", "method": "Born–Oppenheimer dynamics on r²SCAN forces from plane-wave PAW DFT in VASP, at a cutoff of 400 eV, with the PAW files Si_GW, N_GW_new, H_GW and Ar_GW, the Γ point, Gaussian smearing of 0.08 eV and no dipole correction. Our script moved the atoms by velocity Verlet, with a varying time step. The slab was relaxed in r²SCAN, to forces of 0.04 eV/Å, and starts at rest, with no thermal or zero-point motion. The Ar arrives as a neutral atom with 50 eV far from the surface, and stands for an ion that has been neutralised on its way in. The atoms at the slab's back are on weak springs, with friction and a mass of at least 16 daltons, so that they take up the shock as a deep solid would. Atoms over 6.1 Å to the side of the first contact have a weaker friction, which takes up what would have spread sideways, unless the projectile has touched them or they're off their sites. Spin-polarised states are tried as atoms come loose. They're also tried every 70 steps while a bond is broken. If a trial's state is lower, and the atom or group that gains the moment is loose, that gets the difference back as motion, having been pulled back by too high a state. Otherwise the difference is lost. Whatever comes clear of the slab is taken out of the cell, and its energy is corrected for the rest of its way by calculating it and the slab apart. The run ends 60 fs after the last atom had 1 eV or was on its way out, or at a limit of time or steps. It goes on for up to 510 fs after the hardest collision while a halogen, or a projectile heavier than He, is driven in and most of the energy is potential, since it may then rebound. If a bond has changed, an atom other than H is over 2 Å from its place, or the slab has gained or lost an atom, it's then relaxed with its back held, which is a sudden quench.", "surface": "The slab was cut from a glass that learned NEP potentials quenched from the melt, and that r²SCAN+rVV10 relaxed to zero stress. Its lower part is held, and the cut bonds there are capped with H. The learned PET-MAD-S 1.6 annealed both the glass and the slab's top, and r²SCAN+rVV10 then chose among several forms. This is one patch of 1.2 nm² of one glass, whose sites differ from each other and from other patches'. Its top has tetrahedra that share an edge, which may be unusually reactive. All that, and any count in its name, describes the surface as it was first made. A further search with nothing added, on learned potentials and then in DFT, found a rearranged form, which is the start here. Its energy against the first, in eV a cell, is -0.89 in r²SCAN+rVV10, -1.07 in RPBE and -0.80 in rev-vdW-DF2. Back bonds broken: 3 Si–N. New ones: 2 Si–N. It has 2 more NH and 1 fewer NH₂. Pairs of tetrahedra that share an edge, which may be unusually reactive: 6, against 5 at first. A real surface needn't have this form. For this impact it was repeated sideways, to 2 times the area. The cell is Si₆₂N₉₂H₅₆, over 233 Å², and 10.2 Å thick. Here only 54 atoms count as its back, and the rest are free.", "known_errors": "This is one trajectory, and no yield or mean. The first collision changes smoothly with the aim and the energy, but what leaves and what damage stays can change wholly with a shift of a few tenths of an Å, as a real surface's vibrations would bring. The surface is undamaged, where one under a plasma is soon disordered. The electrons stay in their ground state, so an ion's neutralisation energy and any heating of the electrons are left out. Along the part of its path that lies no more than 1 Å outside the slab, Lindhard and Scharff's formula puts the projectile's loss to them at 10.3 eV (21% of its energy), which is only a rough guide for so slow an atom, and ignores the slab's gap, which should lessen it. The usual cells' sizes and frictions were tested with the learned potential NEP89 and a ZBL repulsion, on 780 impacts of Ar at 25 to 75 eV on 13 surfaces, against cells of about 800 to 1,500 atoms, which for the amorphous ones were wider but no deeper. The projectile's fate was the same in 97%, and the energy that it kept differed by a mean 0.4% of the impact's. Where either cell lost an atom off its top, both lost as many in about 70%. The counts of broken bonds differed by 28% of their mean. This sort of impact hasn't been checked against measurements.", "depths": "Depths count down from the host's top, which is the highest atom of its own elements in the slab at rest, outside any loose molecule, and are negative above that. Bonds are judged by distance.", "first_atoms_near_the_line_of_flight_in_r²SCAN": [{"atom": "H", "depth_Å": 0.78, "off_the_line_by_Å": 0.93, "bonded_to": "1 N", "its_shortest_bond_Å": 1.01, "Bader_charge_e": 0.47}, {"atom": "N", "depth_Å": 1.45, "off_the_line_by_Å": 1.55, "bonded_to": "2 Si and 1 H", "its_shortest_bond_Å": 1.01, "Bader_charge_e": -2.01}, {"atom": "N", "depth_Å": 2.03, "off_the_line_by_Å": 1.76, "bonded_to": "3 Si", "its_shortest_bond_Å": 1.73, "Bader_charge_e": -2.31}, {"atom": "N", "depth_Å": 3.13, "off_the_line_by_Å": 1.92, "bonded_to": "2 Si and 1 H", "its_shortest_bond_Å": 1.03, "Bader_charge_e": -2.04}], "outcome_in_r²SCAN": "The Ar is reflected, and keeps 41.56 eV (83.1% of its energy). Nothing else leaves within 197 fs. No bond is left broken or new.", "the_trajectory_in_r²SCAN": {"fs": 197, "steps": 220, "the_projectile's_greatest_depth_Å": -0.14, "its_closest_approaches_Å": {"H": 1.54, "N": 1.87, "Si": 2.86}, "what_came_clear": [{"what": "Ar", "through": "the top", "clear_after_fs": 137, "kinetic_energy_far_away_eV": 41.56, "degrees_from_the_normal": 80, "turned_by_degrees": 25, "cost_of_the_rest_of_its_way_when_taken_out_eV": 0.02}], "greatest_kinetic_energy_of_one_of_the_slab's_atoms_eV": {"Si": {"in_the_trajectory": 1.62, "from_a_head-on_collision_of_two_free_atoms": 48.48}, "N": {"in_the_trajectory": 1.91, "from_a_head-on_collision_of_two_free_atoms": 38.44}, "H": {"in_the_trajectory": 1.52, "from_a_head-on_collision_of_two_free_atoms": 4.8}}, "where_the_energy_is_at_the_end_eV": {"the_motion_of_all_that_left": 41.56, "the_motion_of_all_that_stayed": 3.64, "potential_energy": 3.02, "taken_up_by_friction": 1.82, "lost_by_the_total's_error": -0.05}, "some_steps": {"columns": ["fs", "the projectile's depth, Å", "its kinetic energy, eV", "its nearest atom, Å", "the slab's kinetic energy, eV", "the potential energy, eV"], "rows": [[0.8, -0.89, 50.05, "H 3.02", 0.0, -0.05], [5.0, -0.72, 50.0, "H 2.61", 0.0, -0.01], [9.2, -0.55, 49.59, "H 2.03", 0.01, 0.38], [13.4, -0.39, 47.52, "H 1.60", 0.23, 2.22], [17.8, -0.25, 42.98, "H 1.65", 1.9, 5.06], [18.6, -0.23, 42.25, "H 1.72", 2.21, 5.48], [22.6, -0.16, 40.48, "N 1.92", 2.49, 6.96], [27.2, -0.14, 41.13, "N 2.18", 3.05, 5.74], [54.4, -0.3, 42.33, "H 3.15", 3.19, 4.35], [81.6, -0.55, 41.69, "H 2.03", 4.23, 3.81], [108.7, -1.02, 41.26, "H 2.21", 3.78, 4.37], [135.8, -1.69, 41.57, "H 3.32", 3.61, 3.88], [176.7, null, null, null, 3.31, 3.67]]}}, "the_hardest_collision": {"about": "The step with the greatest force on the projectile, before anything had left. Its potential energy counts from the slab at rest and the projectile far away, and is a single point in each method on r²SCAN's structures.", "fs": 18.6, "depth_Å": -0.23, "nearest_atom": "H", "distance_Å": 1.72, "r²SCAN_force_eV_per_Å": 14.7, "the_projectile's_kinetic_energy_eV": 42.25, "potential_energy_eV": {"r²SCAN": 5.48, "r²SCAN+rVV10": 5.37, "PBEsol": 5.09, "RPBE": 5.72}, "the_methods'_spread": "0.63 eV, which is 1% of the impact's energy"}, "starting_structure": {"about": "36 atoms at and beneath the first contact, relaxed in r²SCAN. All places are in Cartesian Å, with x and y from the aim, and z from the host's top. The line of flight crosses x = y = 0 at z = 2.73.", "cell": [[-10.136, 10.854, 0.0], [-11.321, -10.854, 0.0], [0.0, 0.0, 24.2]], "r²SCAN_gap_on_these_k-points_eV": 4.22, "atoms": ["H 4.94 7.01 0.73", "H 5.50 8.41 0.02", "N 4.79 7.69 0.00", "H 7.39 0.26 -0.24", "H 7.92 5.45 -0.78", "H 8.77 2.40 -0.88", "H 2.27 5.68 -1.05", "H 5.39 1.13 -1.13", "H 7.46 3.30 -1.33", "H 4.13 0.09 -1.36", "N 3.21 5.74 -1.40", "N 7.91 2.39 -1.43", "N 7.71 6.18 -1.45", "Si 4.27 7.14 -1.51", "N 4.73 0.78 -1.81", "H 4.38 2.68 -2.41", "N 3.95 8.53 -2.50", "Si 8.86 6.87 -2.51", "H 2.06 7.11 -2.60", "N 5.13 6.22 -2.66", "Si 3.91 5.04 -2.84", "Si 6.73 5.99 -2.88", "N 4.61 3.51 -2.98", "Si 8.11 1.82 -3.06", "Si 5.46 0.28 -3.30", "N 9.76 5.54 -3.31", "N 7.10 4.53 -3.67", "N 7.65 7.18 -3.70", "N 6.49 1.67 -3.72", "Si 5.96 3.30 -4.04", "N 9.06 2.89 -4.13", "Si 8.68 4.61 -4.34", "N 3.11 5.26 -4.34", "N 5.58 8.01 -5.03", "Si 2.46 3.82 -5.21", "N 5.76 3.61 -5.71"]}, "run_times": ["r²SCAN relaxation in VASP (210 atoms): 3,428 s on 32 vCPUs (Intel Xeon).", "single points of a free atom or molecule in VASP, in several spin states (r²SCAN) (1 atoms): 32 s on 16 vCPUs (AMD EPYC).", "a leg of a r²SCAN trajectory in VASP, 3 runs (211 atoms): 2,304 to 7,320 s each on 32 vCPUs (AMD EPYC, Intel Xeon).", "single points in VASP (r²SCAN, r²SCAN+rVV10, PBEsol, RPBE), 2 runs (210 to 211 atoms): 425 to 622 s each on 32 vCPUs (Intel Xeon).", "single points of a free atom or molecule in VASP, in several spin states (r²SCAN, r²SCAN+rVV10, PBEsol, RPBE) (1 atoms): 54 s on 16 vCPUs (AMD EPYC).", "r²SCAN single point in VASP, with Bader's charges by critic2 (210 atoms): 296 s on 32 vCPUs (AMD EPYC)."]}